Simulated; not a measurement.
{"series": "Al at the grain boundaries of W (bcc)", "what_changes": "the boundary", "about": "These values are gathered from the members' own records, and the series may have further members that aren't given here. A pair of members is compared in the methods that have both. The methods disagree on it if two put it in opposite orders, each by more than any stated margin, and it's otherwise too close to tell if one is within that margin. Signs are counted likewise. A percentage is null where the mean size is within the margin. Agreement between methods doesn't show that they're right.", "quantities": [{"quantity": "segregation energy, in eV: the guest's lowest form at the boundary less its lowest in the bulk, so negative where it's bound", "methods_and_checks": ["r²SCAN relaxations, from a learned potential's search, with the other methods as single points on those structures, scaled to their own lattices. They're at 0 K, with one guest in a small periodic cell. In our tests on 14 cases in metals, twice the area moved the lowest segregation energy by 0.04 eV on average (6% of the mean size, and at most 0.20 eV), and the change in the work of separation by 0.05 eV on average (5% of the mean size, and at most 0.39 eV). Harder searches on other potentials found a form over 0.05 eV lower, in the bulk or at the boundary, in none of 40 random cases, and on the faces in 1 of 40. This sort missed its lab check, of segregation energies in metals. Differences between guests' enthalpies in one metal were off by 0.43 eV, or 139% of their measured size. The median of three of our higher-energy boundaries stood for a polycrystal. Ours is the lowest site's energy at 0 K, while a measurement is made hot, and averages over many sites."], "members": [{"member": "Σ3 (112)[1-10] symmetric tilt boundary", "r²SCAN": -0.19, "PBEsol": -0.12, "RPBE": -0.14}, {"member": "Σ5 (310)[001] symmetric tilt boundary", "r²SCAN": -0.42, "PBEsol": -0.36, "RPBE": -0.36}, {"member": "Σ3 (111)[1-10] symmetric tilt boundary", "r²SCAN": -0.44, "PBEsol": -0.31, "RPBE": -0.33}, {"member": "Σ9 (114)[1-10] symmetric tilt boundary", "r²SCAN": -0.74, "PBEsol": -0.63, "RPBE": -0.61}, {"member": "Σ5 (210)[001] symmetric tilt boundary", "r²SCAN": -0.91, "PBEsol": -0.76, "RPBE": -0.82}], "agreement": {"margin": 0.05, "all methods": {"on_each_member's_sign": {"agree": 5, "disagree": 0}, "on_each_pair's_order": {"agree": 9, "disagree": 0, "too_close_to_tell": 1}}, "PBEsol against r²SCAN": {"on_each_member's_sign": {"agree": 5, "disagree": 0}, "on_each_pair's_order": {"agree": 9, "disagree": 0, "too_close_to_tell": 1}, "mean_difference": 0.104, "mean_absolute_difference_as_percent_of_the_mean_size": 19.3, "mean_absolute_difference_in_changes_between_members_as_percent_of_their_mean_size": 13.6}, "RPBE against r²SCAN": {"on_each_member's_sign": {"agree": 5, "disagree": 0}, "on_each_pair's_order": {"agree": 9, "disagree": 0, "too_close_to_tell": 1}, "mean_difference": 0.088, "mean_absolute_difference_as_percent_of_the_mean_size": 16.3, "mean_absolute_difference_in_changes_between_members_as_percent_of_their_mean_size": 11.9}}}, {"quantity": "change in the ideal work of separation, in eV for each guest, when the boundary is parted into two free faces, with the guest in its lowest form on or just under either face", "methods_and_checks": ["r²SCAN relaxations, from a learned potential's search, with the other methods as single points on those structures, scaled to their own lattices. They're at 0 K, with one guest in a small periodic cell. In our tests on 14 cases in metals, twice the area moved the lowest segregation energy by 0.04 eV on average (6% of the mean size, and at most 0.20 eV), and the change in the work of separation by 0.05 eV on average (5% of the mean size, and at most 0.39 eV). Harder searches on other potentials found a form over 0.05 eV lower, in the bulk or at the boundary, in none of 40 random cases, and on the faces in 1 of 40. This sort passed its lab check, of the sign of a guest's effect on cohesion in metals. Most of those measurements are loose, and the size of the change is unchecked."], "members": [{"member": "Σ3 (112)[1-10] symmetric tilt boundary", "r²SCAN": -1.21, "PBEsol": -1.22, "RPBE": -1.11}, {"member": "Σ5 (310)[001] symmetric tilt boundary", "r²SCAN": -1.62, "PBEsol": -1.61, "RPBE": -1.48}, {"member": "Σ3 (111)[1-10] symmetric tilt boundary", "r²SCAN": -0.99, "PBEsol": -1.08, "RPBE": -0.91}, {"member": "Σ9 (114)[1-10] symmetric tilt boundary", "r²SCAN": -1.33, "PBEsol": -1.33, "RPBE": -1.24}, {"member": "Σ5 (210)[001] symmetric tilt boundary", "r²SCAN": -1.12, "PBEsol": -1.24, "RPBE": -1.05}], "agreement": {"margin": 0.05, "all methods": {"on_each_member's_sign": {"agree": 5, "disagree": 0}, "on_each_pair's_order": {"agree": 9, "disagree": 0, "too_close_to_tell": 1}}, "PBEsol against r²SCAN": {"on_each_member's_sign": {"agree": 5, "disagree": 0}, "on_each_pair's_order": {"agree": 9, "disagree": 0, "too_close_to_tell": 1}, "mean_difference": -0.042, "mean_absolute_difference_as_percent_of_the_mean_size": 3.7, "mean_absolute_difference_in_changes_between_members_as_percent_of_their_mean_size": 23.8}, "RPBE against r²SCAN": {"on_each_member's_sign": {"agree": 5, "disagree": 0}, "on_each_pair's_order": {"agree": 10, "disagree": 0}, "mean_difference": 0.096, "mean_absolute_difference_as_percent_of_the_mean_size": 7.7, "mean_absolute_difference_in_changes_between_members_as_percent_of_their_mean_size": 10.9}}}]}